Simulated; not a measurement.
{"formula": "KInCl4", "space_group": "Pnna", "property": "orbital make-up of the electronic states", "method": {"name": "r²SCAN+rVV10, with Löwdin's projections of the states", "program": "our DFT code", "known_error": "In our tests on 61 crystals, our DFT code and VASP agreed within 0.05 eV on a centre and 1 point on a share nine times in ten, but another choice of orbitals often changes a share by 10 to 60% of itself, and typically moves a centre by 0.1 eV, or by 0.3 for an early metal's d and 0.7 for a metal's p."}, "notes": ["Our DFT code projects the states on free atoms' orbitals, made orthogonal by Löwdin's method, and our own script averages over energy, so counts and shares are approximate.", "A shell's centre is the mean energy of the middle 80% of its filled states, over all its element's atoms, and its marks are the means around their 10% and 90% points. Its count includes its share of the bonds, so a formally empty shell has one too.", "Energies are from the valence-band top, and states are counted down to −17 eV. A shell may have gaps between its marks, so its centre is a mean and needn't be a level. Weight in a distant band can pull a mark far out, and the centre too.", "The shares of the highest filled and the lowest empty state are means over any states that are degenerate with them. Those within 0.3 eV can differ, since a flatter band nearby can outweigh that state.", "The rest of the states lies in shells that aren't named, such as most elements' outer s, or in no orbital, as between the atoms. Most metals' empty p shells aren't projected on, so their neighbours' counts and shares take in part of that weight.", "These states are calculated without spin–orbit coupling, which would split In 5p.", "The remaining notes are on the crystal's structure and ground state.", "The gap of a halide in r²SCAN+rVV10 is typically 25 to 35% too narrow, by our tests."], "values": {"filled_shells": {"K 3p": {"electrons_per_atom": 6.0, "centre_eV": -10.85, "lower_mark_eV": -10.9, "upper_mark_eV": -10.8}, "In 5s": {"electrons_per_atom": 0.8, "centre_eV": -5.77, "lower_mark_eV": -13.8, "upper_mark_eV": -4.0}, "In 5p": {"electrons_per_atom": 1.4, "centre_eV": null, "lower_mark_eV": null, "upper_mark_eV": -1.5}, "Cl 3p": {"electrons_per_atom": 5.5, "centre_eV": -0.99, "lower_mark_eV": -2.7, "upper_mark_eV": -0.2}}, "shares_within_0.3_eV_of_the_valence_band_top_percent": {"Cl 3p": 99, "the rest": 1}, "shares_within_0.3_eV_of_the_conduction_band_bottom_percent": {"In 5s": 42, "Cl 3p": 28, "the rest": 29}, "shares_of_the_highest_filled_state_percent": {"Cl 3p": 99, "the rest": 1}, "shares_of_the_lowest_empty_state_percent": {"In 5s": 40, "Cl 3p": 25, "the rest": 35}}, "structure": {"cell": {"a": 7.542, "b": 9.7, "c": 9.697}, "sites": [["K", "4d", 0.1822, 0.25, 0.25], ["In", "4c", 0.25, 0, 0.686], ["Cl", "8e", 0.0067, 0.5449, 0.3201], ["Cl", "8e", 0.156, 0.691, 0.9499]], "relaxed_in": "r²SCAN+rVV10", "starting_structure": "a guess, made by putting other elements into another crystal's structure, and relaxing or resizing it with learned potentials"}, "ground_state": {"method": "r²SCAN+rVV10", "program": "our DFT code", "energy_above_hull_meV_per_atom": 31, "magnetic_order": "none"}, "notes_on_the_results": {"notes": ["Part of In 5p lies far down, among the s bands, which pull its lower mark down to −14.1 eV, and can pull its centre too, which comes out at −5.87 eV, so neither is given as a value.", "The highest energy at which K 3p holds most of the states is −10.75 eV, and the next band begins 6.40 eV above that.", "The remaining notes are on the crystal's structure and ground state.", "Another structure of this formula, one built by analogy with a form of KTlCl₄, in space group I4_1/a, lies 11 meV per atom below the crystal."]}, "run_times": {"this_property": ["Our DFT code, r²SCAN+rVV10 single point with density of states (24 atoms, 36 k-points, 288-point k-mesh for the density of states): 74 s on 16 vCPUs (Intel Xeon)."]}}